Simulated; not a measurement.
{"material": "Pm-3m SrTiO₃(100) on P6₃/mmc MoS₂(0001)", "family": "junctions of semiconductors and insulators", "design": {"substrate": "MoS2", "film": "SrTiO3", "fit": 1}, "method": "One abrupt interface between two stoichiometric slabs in vacuum, at 0 K, with the film strained to the substrate. Indices are on the axes of each space group's standard setting. Each crystal was relaxed beforehand in r²SCAN+rVV10 in VASP. The learned potential PET-MAD ranked its faces and endings, and with D3 chose the arrangement, and but for magnetic metals and some other magnets set the film's thinning and inner displacements and each slab's far face, which DFT holds as they are. r²SCAN+rVV10 in our DFT code (PAW, 480 eV, dipole correction) relaxed up to 6 Å on each side of the interface, and the same atoms of each slab alone, for up to three pairs of endings. The values are those of the pair with the highest work of separation less the cost of its two cuts, which is the potential's less what the bare slabs gain in DFT. Band edges are those of the unstrained bulk crystals in HSE06, plus any spin–orbit shift from r²SCAN in VASP, lined up by the atoms' potentials in each slab's middle, and followed to the interface along any field there.", "check_against_measurements": {"summary": "The valence offsets were compared with published measurements on 103 pairs, whatever face was measured, and the conduction offsets on 40, many of them derived from measured gaps. They were 0.91 and 0.93 eV off (root mean square). Half of the valence offsets were within 0.38 eV, but 19 missed by over 1 eV, and the worst by 3.9 eV. Sorted afterwards, those with a face that is said to be made neutral by a partly filled plane, or with a warning of a field, did no better than predicting no change, and those with a gap of over 6 eV were about 1.2 eV off. The work and the dipole are unchecked. About a fifth of the library was added after this comparison: most of its magnets, ordered alloys and semimetals, every crystal of over 24 atoms, and those with Pr, Nd or a noble gas.", "properties": {"valence offset": {"bar": "missed, with a mean error in a change of 0.92 eV, against a bar of 0.35 and 1.76 for predicting no change", "least_change_taken_as_resolved": "0.95 eV"}, "conduction offset": {"bar": "missed, with a mean error in a change of 0.70 eV, against a bar of 0.35 and 1.42 for predicting no change", "least_change_taken_as_resolved": "0.95 eV"}}}, "warnings": ["Nothing tests how far the two crystals would react in time, or whether this interface could be grown. Other faces, endings or oxygen contents can give very different values."], "caution": "Some of these results are doubtful; see the notes after them.", "substrate": {"formula": "MoS2", "space_group": "P6_3/mmc", "lattice_lengths_A": [3.175, 3.175, 12.402], "face": "(0001)", "cells_in_the_ending": 1, "outer_planes_before_relaxing": "S, Mo at 1.6 Å", "on_the_relaxed_bare_face": "each element's outermost atom lies at a depth of 0.0 Å for S and 1.6 Å for Mo", "hse06_gap_eV": 1.45, "r2scan_rvv10_gap_without_spin_orbit_coupling_eV": 1.01, "spin_orbit_coupling_included": true, "bare_ionisation_energy_eV": 5.73, "bare_electron_affinity_eV": 4.29}, "film": {"formula": "SrTiO3", "space_group": "Pm-3m", "lattice_lengths_A": [3.902, 3.902, 3.902], "face": "(100)", "cells_in_the_ending": 1, "outer_planes_before_relaxing": "TiO₂, SrO at 2.0 Å", "on_the_relaxed_bare_face": "each element's outermost atom lies at a depth of 0.0 Å for O, 0.1 Å for Ti and 1.9 Å for Sr", "note": "The lattice lengths are the unstrained crystal's, and the bare levels the strained film's.", "hse06_gap_eV": 3.34, "r2scan_rvv10_gap_without_spin_orbit_coupling_eV": 2.27, "spin_orbit_coupling_included": true, "bare_ionisation_energy_eV": 7.16, "bare_electron_affinity_eV": 3.82}, "fit": "3 cells of SrTiO₃(100) on 5 of MoS₂(0001), with [011] along [1-100], in 43.6 Å² and 135 atoms; the film is strained by −0.4% and −4.1% in the plane and +1.7% along its normal", "values": {"valence_offset_eV": -1.19, "conduction_offset_eV": 0.7, "work_of_separation_J_per_m2": 0.51, "shortest_distance_across_A": 2.85, "interface_dipole_eV": 0.24, "alignment": "straddling (type I), with the lower conduction edge in MoS₂ and the higher valence edge in MoS₂"}, "standard_errors": {}, "definitions": {"valence_offset_eV": "The film's valence edge less the substrate's.", "conduction_offset_eV": "The film's conduction edge less the substrate's.", "work_of_separation_J_per_m2": "The energy to part the interface into two relaxed slabs, with the film still strained.", "shortest_distance_across_A": "The shortest distance between an atom of the substrate and one of the film.", "interface_dipole_eV": "How far joining raises the film's levels against the substrate's, from where a common vacuum level puts them."}, "search": ["the learned potential PET-MAD, with D3's dispersion, relaxed 32 placings of 2 pairs of endings, and has a work of separation of 0.67 J/m² for this one", "MoS₂ ends, before relaxing and in one cell of its face, in S, Mo at 1.6 Å", "SrTiO₃ ends, before relaxing and in one cell of its face, in TiO₂, SrO at 2.0 Å"], "other_endings": ["in the same DFT with SrTiO₃ ending in SrO, TiO₂ at 2.0 Å, which ranks 0.03 J/m² behind: valence offset +0.45 eV, conduction offset +2.34 eV, dipole −0.78 eV and work of separation 0.48 J/m², with a bare ionisation energy of 4.50 eV for SrTiO₃ and O–S nearest across (its joined cell's furthest atom, of Sr, moved 0.18 Å; less sure, for a field in a slab, next to no gap in the joined cell and states deep in a bare slab's gap)"], "bonding": "shortest distance across 2.85 Å (Ti–S, the film's atom first); contacts within 1.17 times their covalent radii and 0.7 Å of both atoms' shortest: Ti–S 6.9 per nm² at 2.85–3.07 Å", "structure": {"cell_A": [[0.0, 5.499, 0.0], [-7.937, -2.749, 0.0], [0.0, 0.0, 56.0]], "symbols": "S Mo S S Mo S S Mo S S Mo S S Mo S S Mo S S Mo S S Mo S S Mo S S Mo S S Mo S S Mo S S Mo S S Mo S S Mo S S Mo S S Mo S S Mo S S Mo S S Mo S Sr O Ti O O Sr O Ti O O Sr O Ti O O Sr O Ti O O Sr O Ti O O Sr O Ti O O Sr O Ti O O Sr O Ti O O Sr O Ti O O Sr O Ti O O Sr O Ti O O Sr O Ti O O Sr O Ti O O Sr O Ti O O Sr O Ti O O", "substrate_atoms": 60, "positions_from_the_learned_potential_A": [[-4.76, 0.92, 6.92], [-6.35, 1.83, 8.48], [-4.76, 0.92, 10.03], [-6.35, 1.83, 13.08], [-4.76, 0.92, 14.64], [-6.35, 1.83, 16.19], [-4.76, 0.92, 19.28], [-6.35, 1.83, 20.84], [-4.76, 0.92, 22.39], [-6.34, 1.83, 25.38], [-4.77, 0.92, 26.96], [-6.35, 1.84, 28.49], [-1.59, 0.92, 6.92], [-3.18, 1.83, 8.48], [-1.59, 0.92, 10.03], [-3.17, 1.83, 13.08], [-1.59, 0.92, 14.64], [-3.17, 1.83, 16.19], [-1.59, 0.92, 19.28], [-3.17, 1.83, 20.84], [-1.59, 0.92, 22.39], [-3.17, 1.84, 25.42], [-1.58, 0.92, 26.96], [-3.17, 1.83, 28.51], [-3.18, 3.67, 6.92], [-4.76, -0.92, 8.48], [-3.18, 3.67, 10.03], [-4.76, -0.92, 13.08], [-3.17, 3.67, 14.64], [-4.76, -0.92, 16.19], [-3.17, 3.67, 19.28], [-4.76, -0.92, 20.84], [-3.17, 3.67, 22.39], [-4.75, -0.91, 25.41], [-3.17, 3.67, 26.98], [-4.8, -0.91, 28.5], [-6.35, -1.83, 6.92], [-0.0, 1.83, 8.48], [-6.35, -1.83, 10.03], [-0.0, 1.83, 13.08], [-6.35, -1.83, 14.64], [-0.0, 1.83, 16.19], [-6.35, -1.83, 19.28], [-0.0, 1.83, 20.84], [-6.35, -1.83, 22.39], [-0.0, 1.83, 25.38], [-6.36, -1.84, 26.93], [-7.93, -0.91, 28.49], [-0.0, 3.67, 6.92], [-1.59, 4.58, 8.48], [-0.0, 3.67, 10.03], [-1.59, 4.58, 13.08], [-0.0, 3.67, 14.64], [-1.59, 4.58, 16.19], [-0.0, 3.67, 19.28], [-1.59, 4.58, 20.84], [-0.0, 3.67, 22.39], [-1.59, 4.58, 25.41], [-7.92, 0.91, 26.94], [-1.55, 4.59, 28.5], [-3.19, -0.92, 48.9], [-3.19, 1.82, 49.08], [-3.19, 1.83, 47.14], [-1.87, 0.45, 47.1], [-4.51, 0.45, 47.1], [-3.19, -0.92, 45.08], [-3.19, 1.83, 45.11], [-3.19, 1.83, 43.15], [-1.87, 0.45, 43.15], [-4.52, 0.45, 43.15], [-3.19, -0.92, 41.16], [-3.19, 1.83, 41.16], [-3.19, 1.83, 39.18], [-1.87, 0.45, 39.18], [-4.52, 0.45, 39.18], [-3.19, -0.92, 37.2], [-3.19, 1.83, 37.2], [-3.19, 1.83, 35.22], [-1.87, 0.45, 35.23], [-4.51, 0.44, 35.22], [-3.19, -0.91, 33.18], [-3.19, 1.84, 33.27], [-3.2, 1.88, 31.36], [-1.87, 0.43, 31.35], [-4.5, 0.42, 31.34], [-0.54, 1.83, 48.9], [-0.55, 4.57, 49.08], [-0.54, 4.58, 47.14], [-7.16, 0.45, 47.1], [-1.87, 3.2, 47.1], [-0.54, 1.83, 45.08], [-0.55, 4.58, 45.11], [-0.55, 4.58, 43.15], [-7.16, 0.45, 43.15], [-1.87, 3.2, 43.15], [-0.55, 1.83, 41.16], [-0.55, 4.58, 41.16], [-0.55, 4.58, 39.18], [-7.16, 0.45, 39.18], [-1.87, 3.2, 39.18], [-0.55, 1.83, 37.2], [-0.55, 4.58, 37.2], [-0.55, 4.58, 35.24], [-7.16, 0.45, 35.24], [-1.86, 3.2, 35.24], [-0.55, 1.84, 33.17], [-0.53, 4.56, 33.26], [-0.56, 4.62, 31.38], [-7.16, 0.42, 31.29], [-1.85, 3.16, 31.32], [-5.84, 1.83, 48.9], [-5.84, -0.93, 49.08], [-5.84, -0.92, 47.14], [-4.52, 3.2, 47.1], [-7.16, -2.3, 47.1], [-5.84, 1.83, 45.08], [-5.84, -0.92, 45.11], [-5.84, -0.92, 43.15], [-4.52, 3.2, 43.15], [-7.16, -2.3, 43.15], [-5.84, 1.83, 41.16], [-5.84, -0.92, 41.16], [-5.84, -0.92, 39.18], [-4.52, 3.2, 39.18], [-7.16, -2.3, 39.18], [-5.84, 1.83, 37.2], [-5.84, -0.92, 37.2], [-5.84, -0.92, 35.24], [-4.52, 3.2, 35.24], [-7.16, -2.3, 35.23], [-5.84, 1.84, 33.17], [-5.85, -0.94, 33.26], [-5.84, -0.87, 31.38], [-4.52, 3.16, 31.32], [-7.15, -2.33, 31.29]], "relaxed_positions_A": [[-4.76, 0.92, 6.92], [-6.35, 1.83, 8.48], [-4.76, 0.92, 10.03], [-6.35, 1.83, 13.08], [-4.76, 0.92, 14.64], [-6.35, 1.83, 16.19], [-4.76, 0.92, 19.28], [-6.35, 1.83, 20.84], [-4.76, 0.92, 22.39], [-6.34, 1.83, 25.5], [-4.77, 0.92, 27.07], [-6.35, 1.83, 28.61], [-1.59, 0.92, 6.92], [-3.18, 1.83, 8.48], [-1.59, 0.92, 10.03], [-3.17, 1.83, 13.08], [-1.59, 0.92, 14.64], [-3.17, 1.83, 16.19], [-1.59, 0.92, 19.28], [-3.17, 1.83, 20.84], [-1.59, 0.92, 22.39], [-3.17, 1.84, 25.53], [-1.58, 0.92, 27.07], [-3.17, 1.82, 28.64], [-3.18, 3.67, 6.92], [-4.76, -0.92, 8.48], [-3.18, 3.67, 10.03], [-4.76, -0.92, 13.08], [-3.17, 3.67, 14.64], [-4.76, -0.92, 16.19], [-3.17, 3.67, 19.28], [-4.76, -0.92, 20.84], [-3.17, 3.67, 22.39], [-4.75, -0.92, 25.52], [-3.17, 3.67, 27.09], [-4.79, -0.91, 28.62], [-6.35, -1.83, 6.92], [-0.0, 1.83, 8.48], [-6.35, -1.83, 10.03], [0.0, 1.83, 13.08], [-6.35, -1.83, 14.64], [0.0, 1.83, 16.19], [-6.35, -1.83, 19.28], [0.0, 1.83, 20.84], [-6.35, -1.83, 22.39], [-0.01, 1.83, 25.5], [-6.36, -1.84, 27.05], [-7.94, -0.92, 28.61], [-0.0, 3.67, 6.92], [-1.59, 4.58, 8.48], [-0.0, 3.67, 10.03], [-1.59, 4.58, 13.08], [0.0, 3.67, 14.64], [-1.59, 4.58, 16.19], [0.0, 3.67, 19.28], [-1.59, 4.58, 20.84], [0.0, 3.67, 22.39], [-1.6, 4.58, 25.52], [-7.93, 0.91, 27.05], [-1.55, 4.58, 28.62], [-3.19, -0.92, 49.03], [-3.19, 1.82, 49.21], [-3.19, 1.83, 47.27], [-1.87, 0.45, 47.23], [-4.51, 0.45, 47.23], [-3.19, -0.92, 45.21], [-3.19, 1.82, 45.24], [-3.19, 1.82, 43.28], [-1.87, 0.45, 43.28], [-4.51, 0.45, 43.28], [-3.19, -0.93, 41.29], [-3.19, 1.82, 41.29], [-3.19, 1.82, 39.31], [-1.87, 0.45, 39.31], [-4.51, 0.45, 39.31], [-3.19, -0.93, 37.33], [-3.19, 1.82, 37.33], [-3.19, 1.82, 35.36], [-1.87, 0.45, 35.35], [-4.51, 0.45, 35.35], [-3.19, -0.93, 33.29], [-3.19, 1.83, 33.39], [-3.19, 1.82, 31.49], [-1.87, 0.46, 31.45], [-4.51, 0.46, 31.45], [-0.54, 1.83, 49.03], [-0.55, 4.57, 49.21], [-0.54, 4.58, 47.27], [-7.16, 0.45, 47.23], [-1.87, 3.2, 47.23], [-0.54, 1.83, 45.21], [-0.54, 4.57, 45.24], [-0.55, 4.57, 43.28], [-7.16, 0.45, 43.28], [-1.87, 3.2, 43.28], [-0.55, 1.82, 41.29], [-0.55, 4.57, 41.29], [-0.55, 4.57, 39.31], [-7.16, 0.45, 39.31], [-1.87, 3.2, 39.31], [-0.55, 1.82, 37.33], [-0.55, 4.57, 37.33], [-0.55, 4.57, 35.37], [-7.16, 0.45, 35.36], [-1.87, 3.2, 35.36], [-0.55, 1.82, 33.29], [-0.53, 4.57, 33.37], [-0.55, 4.57, 31.5], [-7.16, 0.46, 31.4], [-1.87, 3.2, 31.44], [-5.83, 1.83, 49.03], [-5.84, -0.93, 49.21], [-5.83, -0.92, 47.27], [-4.51, 3.19, 47.23], [-7.16, -2.3, 47.23], [-5.83, 1.83, 45.21], [-5.84, -0.93, 45.24], [-5.84, -0.93, 43.28], [-4.51, 3.2, 43.28], [-7.16, -2.3, 43.28], [-5.84, 1.82, 41.29], [-5.84, -0.93, 41.29], [-5.84, -0.93, 39.31], [-4.51, 3.2, 39.31], [-7.16, -2.3, 39.31], [-5.84, 1.82, 37.33], [-5.84, -0.93, 37.33], [-5.84, -0.93, 35.37], [-4.51, 3.2, 35.35], [-7.16, -2.3, 35.36], [-5.83, 1.82, 33.29], [-5.85, -0.92, 33.37], [-5.83, -0.93, 31.51], [-4.51, 3.2, 31.44], [-7.16, -2.29, 31.4]], "largest_force_eV_per_A": 0.076}, "notes_on_the_results": {"warnings": ["The slab of SrTiO₃ carries a field, by which its levels are put 0.13 eV higher at the interface than in its middle. The values are less sure for that.", "In the slab of SrTiO₃, the elements' potentials have shifted from the bulk's by amounts that differ by 0.27 eV, and their mean places its edges."]}, "run_times": ["structure search with the learned potential PET-MAD and D3 (135 atoms): 207 s on 16 vCPUs (Intel Xeon).", "r²SCAN+rVV10 potentials and edges of a bulk crystal in our DFT code, 2 runs (5 to 6 atoms): 4 to 5 s each on 16 vCPUs (AMD EPYC, Intel Xeon).", "HSE06 band edges of a bulk crystal in our DFT code, 2 runs (5 to 6 atoms): 5 to 6 s each on 16 vCPUs (AMD EPYC, Intel Xeon).", "r²SCAN+rVV10 relaxation of a slab in our DFT code, 5 runs (60 to 135 atoms): 39 to 702 s each on 16 vCPUs (AMD EPYC, Intel Xeon).", "r²SCAN+rVV10 single point of a slab in our DFT code, 5 runs (60 to 135 atoms): 38 to 329 s each on 16 vCPUs (AMD EPYC)."]}